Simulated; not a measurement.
{"material": "Pnma SrGd₂O₄(001) on Fd-3m ZnAl₂S₄(110)", "family": "junctions of semiconductors and insulators", "design": {"substrate": "ZnAl2S4", "film": "SrGd2O4", "fit": 1}, "method": "One abrupt interface between two stoichiometric slabs in vacuum, at 0 K, with the film strained to the substrate. Indices are on the axes of each space group's standard setting. Each crystal was relaxed beforehand in r²SCAN+rVV10 in VASP. The learned potential PET-MAD ranked its faces and endings, and with D3 chose the arrangement, and but for magnetic metals and some other magnets set the film's thinning and inner displacements and each slab's far face, which DFT holds as they are. r²SCAN+rVV10 in our DFT code (PAW, 480 eV, dipole correction) relaxed up to 6 Å on each side of the interface, and the same atoms of each slab alone, for up to three pairs of endings. The values are those of the pair with the highest work of separation less the cost of its two cuts, which is the potential's less what the bare slabs gain in DFT. Band edges are those of the unstrained bulk crystals in HSE06, plus any spin–orbit shift from r²SCAN in VASP, lined up by the atoms' potentials in each slab's middle, and followed to the interface along any field there.", "check_against_measurements": {"summary": "The valence offsets were compared with published measurements on 103 pairs, whatever face was measured, and the conduction offsets on 40, many of them derived from measured gaps. They were 0.91 and 0.93 eV off (root mean square). Half of the valence offsets were within 0.38 eV, but 19 missed by over 1 eV, and the worst by 3.9 eV. Sorted afterwards, those with a face that is said to be made neutral by a partly filled plane, or with a warning of a field, did no better than predicting no change, and those with a gap of over 6 eV were about 1.2 eV off. The work and the dipole are unchecked. About a fifth of the library was added after this comparison: most of its magnets, ordered alloys and semimetals, every crystal of over 24 atoms, and those with Pr, Nd or a noble gas.", "properties": {"valence offset": {"bar": "missed, with a mean error in a change of 0.92 eV, against a bar of 0.35 and 1.76 for predicting no change", "least_change_taken_as_resolved": "0.95 eV"}, "conduction offset": {"bar": "missed, with a mean error in a change of 0.70 eV, against a bar of 0.35 and 1.42 for predicting no change", "least_change_taken_as_resolved": "0.95 eV"}}}, "known_limit": "Where our DFT code holds a lanthanide's 4f shell in the core, it uses pslibrary's PAW files with an added f projector. That projector was set by agreement with VASP, so a repeat in VASP isn't wholly independent. Our DFT code often warns that a k-mesh, which is shifted off Γ, lacks the crystal's symmetry. For 107 bulk crystals with that warning, the HSE06 gaps were within 0.1 eV of VASP's. Its effect on the slabs is untested.", "warnings": ["The 4f electrons of Gd are held in the core, as for a trivalent atom, by pslibrary's PAW files with an added f projector that was set by agreement with VASP.", "Only those faces of SrGd₂O₄ that have small cells were tried, so it may have one of lower energy.", "Nothing tests how far the two crystals would react in time, or whether this interface could be grown. Other faces, endings or oxygen contents can give very different values."], "caution": "Some of these results are doubtful; see the notes after them.", "substrate": {"formula": "ZnAl2S4", "space_group": "Fd-3m", "lattice_lengths_A": [9.982, 9.982, 9.982], "face": "(110)", "cells_in_the_ending": 1, "outer_planes_before_relaxing": "AlS₂, Zn₂Al₂S₄ at 1.9 Å (the cut goes through a plane of Al₂S₄, and leaves it partly filled, with AlS₂)", "on_the_relaxed_bare_face": "each element's outermost atom lies at a depth of 0.0 Å for S, 0.8 Å for Al and 1.8 Å for Zn", "hse06_gap_eV": 3.41, "r2scan_rvv10_gap_without_spin_orbit_coupling_eV": 2.87, "spin_orbit_coupling_included": true, "bare_ionisation_energy_eV": 7.51, "bare_electron_affinity_eV": 4.1}, "film": {"formula": "SrGd2O4", "space_group": "Pnma", "lattice_lengths_A": [10.054, 3.45, 11.98], "face": "(001)", "cells_in_the_ending": 1, "outer_planes_before_relaxing": "O, O at 0.4 Å, Sr at 0.8 Å, Gd₂ at 1.3 Å", "on_the_relaxed_bare_face": "each element's outermost atom lies at a depth of 0.0 Å for O, 0.8 Å for Sr and 0.9 Å for Gd", "note": "The lattice lengths are the unstrained crystal's, and the bare levels the strained film's.", "hse06_gap_eV": 5.09, "r2scan_rvv10_gap_without_spin_orbit_coupling_eV": 4.07, "spin_orbit_coupling_included": true, "bare_ionisation_energy_eV": 6.16, "bare_electron_affinity_eV": 1.08}, "fit": "2 cells of SrGd₂O₄(001) on 1 of ZnAl₂S₄(110), with [010] along [1-10], in 70.5 Å² and 196 atoms; the film is strained by +2.3% and −0.7% in the plane and −0.2% along its normal", "values": {"valence_offset_eV": -0.58, "conduction_offset_eV": 1.09, "work_of_separation_J_per_m2": 1.14, "shortest_distance_across_A": 1.87, "interface_dipole_eV": -1.93, "alignment": "straddling (type I), with the lower conduction edge in ZnAl₂S₄ and the higher valence edge in ZnAl₂S₄"}, "standard_errors": {}, "definitions": {"valence_offset_eV": "The film's valence edge less the substrate's.", "conduction_offset_eV": "The film's conduction edge less the substrate's.", "work_of_separation_J_per_m2": "The energy to part the interface into two relaxed slabs, with the film still strained.", "shortest_distance_across_A": "The shortest distance between an atom of the substrate and one of the film.", "interface_dipole_eV": "How far joining raises the film's levels against the substrate's, from where a common vacuum level puts them."}, "search": ["the learned potential PET-MAD, with D3's dispersion, relaxed 32 placings, and has a work of separation of 1.21 J/m² for this one", "ZnAl₂S₄ ends, before relaxing and in one cell of its face, in AlS₂, Zn₂Al₂S₄ at 1.9 Å (the cut goes through a plane of Al₂S₄, and leaves it partly filled, with AlS₂)", "SrGd₂O₄ ends, before relaxing and in one cell of its face, in O, O at 0.4 Å, Sr at 0.8 Å, Gd₂ at 1.3 Å", "the potential has no spin, and was given Y in place of Gd"], "other_endings": [], "bonding": "shortest distance across 1.87 Å (O–Al, the film's atom first); contacts within 1.17 times their covalent radii and 0.7 Å of both atoms' shortest: O–Al 2.8 per nm² at 1.87 Å, Sr–S 2.8 per nm² at 2.86 Å, Gd–S 2.8 per nm² at 3.40–3.52 Å", "structure": {"cell_A": [[7.058, 0.0, 0.0], [0.0, 9.982, 0.0], [0.0, 0.0, 60.48]], "symbols": "S Al S Zn Zn Al Al S S S S S S Al Al S S Zn Zn Al Al S S S S S S Al Al S S Zn Zn Al Al S S S S S S Al Al S S Zn Zn Al Al S S S S S S Al Al S S Zn Zn Al Al S S S S S S Al Al S S Zn Zn Al Al S S S S S Al S O O Sr Gd Gd O O O O Gd Gd Sr O O O O Sr Gd Gd O O O O Gd Gd Sr O O O O Sr Gd Gd O O O O Gd Gd Sr O O O O Sr Gd Gd O O O O Gd Gd Sr O O O O Sr Gd Gd O O O O Gd Gd Sr O O O O Sr Gd Gd O O O O Gd Gd Sr O O O O Sr Gd Gd O O O O Gd Gd Sr O O O O Sr Gd Gd O O O O Gd Gd Sr O O", "substrate_atoms": 84, "positions_from_the_learned_potential_A": [[7.06, 0.9, 7.57], [7.05, 8.89, 8.36], [7.05, 6.54, 8.05], [7.06, 2.34, 9.38], [3.53, 9.71, 10.22], [5.54, 6.06, 9.85], [1.51, 6.06, 9.86], [1.7, 8.53, 9.84], [1.84, 3.85, 9.56], [5.36, 8.53, 9.84], [5.21, 3.85, 9.56], [7.06, 6.34, 11.56], [3.53, 6.12, 11.19], [3.53, 3.75, 11.18], [7.06, 8.76, 11.6], [7.06, 1.15, 11.56], [3.53, 1.41, 11.6], [3.53, 7.4, 13.18], [7.06, 4.83, 13.36], [1.75, 1.3, 13.23], [5.31, 1.3, 13.23], [5.12, 3.66, 13.19], [5.38, 8.84, 13.27], [1.93, 3.66, 13.19], [1.67, 8.83, 13.27], [3.53, 1.34, 14.87], [7.06, 1.16, 14.87], [0.0, 8.73, 15.0], [3.53, 3.74, 15.0], [3.53, 6.15, 15.12], [7.06, 6.33, 15.12], [7.06, 2.5, 16.76], [3.53, 0.0, 16.76], [5.29, 6.24, 16.76], [1.76, 6.24, 16.76], [1.63, 8.64, 16.76], [1.89, 3.84, 16.76], [5.42, 8.64, 16.76], [5.16, 3.84, 16.76], [0.0, 6.33, 18.39], [3.53, 6.15, 18.39], [3.53, 3.74, 18.52], [0.0, 8.73, 18.52], [7.06, 1.16, 18.65], [3.53, 1.34, 18.65], [3.53, 7.49, 20.29], [0.0, 4.99, 20.29], [1.76, 1.25, 20.29], [5.29, 1.25, 20.29], [5.16, 3.65, 20.29], [5.42, 8.83, 20.29], [1.89, 3.65, 20.29], [1.63, 8.83, 20.29], [3.53, 1.34, 21.92], [0.0, 1.16, 21.92], [0.0, 8.73, 22.05], [3.53, 3.74, 22.05], [3.53, 6.15, 22.18], [0.0, 6.33, 22.18], [7.06, 2.45, 23.84], [3.53, 9.83, 23.68], [5.29, 6.26, 23.81], [1.77, 6.26, 23.81], [1.59, 8.64, 23.87], [1.87, 3.84, 23.81], [5.46, 8.64, 23.87], [5.18, 3.84, 23.81], [0.0, 6.35, 25.48], [3.53, 6.17, 25.42], [3.53, 3.77, 25.55], [7.06, 8.76, 25.81], [7.06, 1.18, 25.81], [3.53, 1.33, 25.49], [3.53, 7.7, 27.19], [7.05, 4.55, 26.79], [1.99, 1.14, 27.18], [5.06, 1.14, 27.18], [5.14, 3.54, 27.32], [5.46, 8.9, 27.54], [1.91, 3.54, 27.32], [1.59, 8.9, 27.54], [3.52, 1.32, 28.98], [3.52, 3.94, 29.17], [3.52, 6.21, 28.91], [1.76, 9.1, 52.91], [3.52, 6.0, 52.28], [1.76, 1.32, 52.16], [3.52, 8.2, 52.0], [1.76, 4.85, 51.79], [3.52, 3.15, 51.71], [3.52, 0.28, 50.68], [1.76, 7.59, 50.33], [1.76, 4.5, 49.68], [3.52, 2.98, 49.31], [1.76, 9.54, 49.25], [3.52, 6.37, 48.91], [1.76, 1.73, 48.48], [3.52, 8.93, 48.07], [3.52, 3.93, 47.27], [1.76, 6.67, 46.84], [3.52, 1.32, 46.48], [1.76, 4.54, 46.03], [3.52, 8.0, 46.01], [1.76, 9.47, 45.63], [1.76, 2.55, 44.91], [3.52, 5.04, 44.45], [3.52, 8.09, 43.73], [1.76, 9.56, 43.35], [3.52, 3.04, 43.33], [1.76, 6.27, 42.89], [3.52, 0.91, 42.53], [1.76, 3.65, 42.09], [1.76, 8.64, 41.29], [3.52, 5.91, 40.86], [1.76, 1.27, 40.5], [3.52, 8.03, 40.05], [1.76, 4.57, 40.04], [3.52, 3.1, 39.65], [3.52, 0.05, 38.93], [1.76, 7.53, 38.47], [1.76, 4.48, 37.75], [3.52, 3.01, 37.37], [1.76, 9.53, 37.35], [3.52, 6.31, 36.91], [1.76, 1.68, 36.54], [3.52, 8.93, 36.11], [3.52, 3.98, 35.39], [1.76, 6.72, 34.91], [3.53, 1.2, 34.52], [1.74, 4.59, 34.23], [3.52, 7.94, 34.05], [1.7, 9.45, 33.69], [1.61, 2.69, 33.1], [3.52, 5.19, 32.79], [3.52, 8.07, 31.77], [1.76, 9.69, 31.52], [3.52, 3.02, 31.86], [1.8, 6.25, 31.16], [3.52, 0.88, 31.99], [2.07, 3.85, 30.37], [5.29, 9.1, 52.91], [7.05, 6.0, 52.28], [5.29, 1.32, 52.16], [7.05, 8.2, 52.0], [5.29, 4.85, 51.79], [7.05, 3.15, 51.71], [7.05, 0.28, 50.68], [5.29, 7.59, 50.33], [5.29, 4.5, 49.68], [7.05, 2.98, 49.31], [5.29, 9.54, 49.25], [7.05, 6.37, 48.91], [5.28, 1.73, 48.48], [7.05, 8.93, 48.07], [7.05, 3.93, 47.27], [5.29, 6.67, 46.84], [7.05, 1.32, 46.48], [5.29, 4.54, 46.03], [7.05, 8.0, 46.01], [5.29, 9.47, 45.63], [5.29, 2.55, 44.91], [7.05, 5.04, 44.45], [7.05, 8.09, 43.73], [5.29, 9.56, 43.35], [7.05, 3.04, 43.33], [5.29, 6.27, 42.89], [7.05, 0.91, 42.53], [5.29, 3.65, 42.09], [5.29, 8.64, 41.29], [7.05, 5.91, 40.86], [5.29, 1.27, 40.5], [7.05, 8.03, 40.05], [5.29, 4.57, 40.04], [7.05, 3.1, 39.65], [7.05, 0.05, 38.93], [5.29, 7.53, 38.47], [5.29, 4.48, 37.75], [7.05, 3.01, 37.37], [5.29, 9.53, 37.35], [7.05, 6.31, 36.91], [5.29, 1.68, 36.54], [7.05, 8.93, 36.11], [7.05, 4.08, 35.45], [5.28, 6.72, 34.91], [7.05, 1.32, 34.48], [5.31, 4.59, 34.23], [7.05, 7.98, 34.06], [5.34, 9.45, 33.69], [5.43, 2.69, 33.1], [7.05, 5.15, 32.59], [7.05, 8.07, 31.7], [5.28, 9.69, 31.53], [7.06, 3.13, 31.45], [5.24, 6.24, 31.16], [7.05, 0.97, 31.2], [4.96, 3.85, 30.37]], "relaxed_positions_A": [[7.06, 0.9, 7.57], [7.05, 8.89, 8.36], [7.05, 6.54, 8.05], [7.06, 2.34, 9.38], [3.53, 9.71, 10.22], [5.54, 6.06, 9.85], [1.51, 6.06, 9.86], [1.7, 8.53, 9.84], [1.84, 3.85, 9.56], [5.36, 8.53, 9.84], [5.21, 3.85, 9.56], [7.06, 6.34, 11.56], [3.53, 6.12, 11.19], [3.53, 3.75, 11.18], [7.06, 8.76, 11.6], [7.06, 1.15, 11.56], [3.53, 1.41, 11.6], [3.53, 7.4, 13.18], [7.06, 4.83, 13.36], [1.75, 1.3, 13.23], [5.31, 1.3, 13.23], [5.12, 3.66, 13.19], [5.38, 8.84, 13.27], [1.93, 3.66, 13.19], [1.67, 8.83, 13.27], [3.53, 1.34, 14.87], [7.06, 1.16, 14.87], [0.0, 8.73, 15.0], [3.53, 3.74, 15.0], [3.53, 6.15, 15.12], [7.06, 6.33, 15.12], [7.06, 2.5, 16.76], [3.53, 0.0, 16.76], [5.29, 6.24, 16.76], [1.76, 6.24, 16.76], [1.63, 8.64, 16.76], [1.89, 3.84, 16.76], [5.42, 8.64, 16.76], [5.16, 3.84, 16.76], [0.0, 6.33, 18.39], [3.53, 6.15, 18.39], [3.53, 3.74, 18.52], [0.0, 8.73, 18.52], [7.06, 1.16, 18.65], [3.53, 1.34, 18.65], [3.53, 7.49, 20.29], [0.0, 4.99, 20.29], [1.76, 1.25, 20.29], [5.29, 1.25, 20.29], [5.16, 3.65, 20.29], [5.42, 8.83, 20.29], [1.89, 3.65, 20.29], [1.63, 8.83, 20.29], [3.53, 1.34, 21.92], [0.0, 1.16, 21.92], [0.0, 8.73, 22.05], [3.53, 3.74, 22.05], [3.53, 6.15, 22.18], [0.0, 6.33, 22.18], [7.06, 2.46, 23.84], [3.53, 9.84, 23.7], [5.29, 6.26, 23.81], [1.77, 6.26, 23.81], [1.59, 8.64, 23.86], [1.88, 3.84, 23.81], [5.46, 8.64, 23.86], [5.18, 3.84, 23.81], [-0.0, 6.35, 25.48], [3.53, 6.17, 25.43], [3.53, 3.77, 25.57], [7.06, 8.77, 25.79], [7.06, 1.19, 25.81], [3.53, 1.34, 25.5], [3.53, 7.69, 27.22], [7.06, 4.54, 26.8], [1.99, 1.15, 27.19], [5.06, 1.15, 27.2], [5.14, 3.54, 27.34], [5.46, 8.9, 27.5], [1.91, 3.54, 27.34], [1.6, 8.9, 27.5], [3.53, 1.3, 29.0], [3.52, 3.97, 29.22], [3.52, 6.23, 28.95], [1.76, 9.07, 53.05], [3.52, 5.97, 52.42], [1.76, 1.29, 52.3], [3.52, 8.17, 52.14], [1.76, 4.82, 51.93], [3.52, 3.12, 51.85], [3.52, 0.25, 50.82], [1.76, 7.56, 50.47], [1.76, 4.47, 49.81], [3.52, 2.95, 49.45], [1.76, 9.51, 49.38], [3.52, 6.34, 49.05], [1.76, 1.7, 48.62], [3.52, 8.9, 48.21], [3.52, 3.9, 47.41], [1.76, 6.64, 46.98], [3.52, 1.29, 46.61], [1.76, 4.51, 46.17], [3.52, 7.97, 46.15], [1.76, 9.44, 45.77], [1.76, 2.52, 45.05], [3.52, 5.01, 44.59], [3.52, 8.06, 43.87], [1.76, 9.53, 43.49], [3.52, 3.01, 43.47], [1.76, 6.24, 43.02], [3.52, 0.88, 42.67], [1.76, 3.62, 42.23], [1.76, 8.61, 41.43], [3.52, 5.88, 41.0], [1.76, 1.24, 40.64], [3.52, 8.0, 40.19], [1.76, 4.54, 40.17], [3.52, 3.07, 39.79], [3.52, 0.02, 39.07], [1.76, 7.5, 38.61], [1.76, 4.45, 37.89], [3.52, 2.98, 37.51], [1.76, 9.5, 37.49], [3.52, 6.28, 37.04], [1.76, 1.65, 36.68], [3.52, 8.9, 36.25], [3.52, 3.91, 35.46], [1.77, 6.71, 35.06], [3.52, 1.18, 34.64], [1.73, 4.57, 34.33], [3.52, 7.91, 34.16], [1.69, 9.45, 33.79], [1.58, 2.66, 33.15], [3.52, 5.23, 32.86], [3.52, 8.05, 31.83], [1.76, 9.68, 31.59], [3.52, 3.02, 31.93], [1.81, 6.25, 31.24], [3.52, 0.87, 32.1], [2.08, 3.87, 30.41], [5.29, 9.07, 53.05], [7.05, 5.97, 52.42], [5.29, 1.29, 52.3], [7.05, 8.17, 52.14], [5.29, 4.82, 51.93], [7.05, 3.12, 51.85], [7.05, 0.25, 50.82], [5.29, 7.56, 50.47], [5.29, 4.47, 49.81], [7.05, 2.95, 49.45], [5.29, 9.51, 49.38], [7.05, 6.34, 49.05], [5.29, 1.7, 48.62], [7.05, 8.9, 48.21], [7.05, 3.9, 47.41], [5.29, 6.64, 46.98], [7.05, 1.29, 46.61], [5.29, 4.51, 46.17], [7.05, 7.97, 46.15], [5.29, 9.44, 45.77], [5.29, 2.52, 45.05], [7.05, 5.01, 44.59], [7.05, 8.06, 43.87], [5.29, 9.53, 43.49], [7.05, 3.01, 43.47], [5.29, 6.24, 43.02], [7.05, 0.88, 42.67], [5.29, 3.62, 42.23], [5.29, 8.61, 41.43], [7.05, 5.88, 41.0], [5.29, 1.24, 40.64], [7.05, 8.0, 40.19], [5.29, 4.54, 40.17], [7.05, 3.07, 39.79], [7.05, 0.02, 39.07], [5.29, 7.5, 38.61], [5.29, 4.45, 37.89], [7.05, 2.98, 37.51], [5.29, 9.5, 37.49], [7.05, 6.28, 37.04], [5.29, 1.65, 36.68], [7.05, 8.9, 36.25], [7.05, 4.07, 35.57], [5.28, 6.71, 35.06], [7.05, 1.3, 34.62], [5.31, 4.57, 34.33], [7.05, 7.94, 34.17], [5.35, 9.45, 33.79], [5.46, 2.66, 33.15], [7.05, 5.18, 32.7], [7.05, 8.05, 31.78], [5.28, 9.68, 31.59], [7.05, 3.13, 31.5], [5.24, 6.25, 31.24], [7.05, 0.97, 31.15], [4.96, 3.87, 30.41]], "largest_force_eV_per_A": 0.042}, "notes_on_the_results": {"warnings": ["ZnAl₂S₄'s bare levels, and so the dipole, are those of its partly filled plane, and may be far from a real surface's. So may the line-up, where the crystals hardly bond.", "The joined cell has rearranged, moving an atom of O in SrGd₂O₄ by 1.4 Å, and another search could end elsewhere."]}, "run_times": ["structure search with the learned potential PET-MAD and D3 (196 atoms): 320 s on 16 vCPUs (Intel Xeon).", "r²SCAN+rVV10 potentials and edges of a bulk crystal in our DFT code (14 atoms): 11 s on 16 vCPUs (Intel Xeon).", "HSE06 band edges of a bulk crystal in our DFT code (14 atoms): 12 s on 16 vCPUs (AMD EPYC).", "r²SCAN+rVV10 potentials and edges of a bulk crystal in our DFT code (28 atoms): 7 s on 16 vCPUs (AMD EPYC).", "HSE06 band edges of a bulk crystal in our DFT code (28 atoms): 85 s on 60 vCPUs (AMD EPYC).", "r²SCAN+rVV10 relaxation of a slab in our DFT code, 2 runs (112 to 196 atoms): 447 to 2,982 s each on 16 vCPUs (Intel Xeon).", "r²SCAN+rVV10 single point of a slab in our DFT code, 2 runs (112 to 196 atoms): 371 to 1,545 s each on 16 vCPUs (Intel Xeon).", "r²SCAN+rVV10 relaxation of a slab in our DFT code (84 atoms): 50 s on 16 vCPUs (Intel Xeon).", "r²SCAN+rVV10 single point of a slab in our DFT code (84 atoms): 37 s on 16 vCPUs (Intel Xeon)."]}